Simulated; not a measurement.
{"film": "amorphous In–Ga–Zn oxide (In:Ga:Zn = 1:3:2)", "defect": "one H in an oxygen vacancy", "series": "Single H atoms in oxygen vacancies in amorphous In–Ga–Zn oxide (In:Ga:Zn = 1:3:2), from site to site", "method": "Plane-wave PAW DFT in our DFT code, at the one k-point (¼, ¼, ¼) and at the film's own fixed lattice. r²SCAN found the structures, with the middle of a smooth cutoff at 330 eV in the searches and then at 540 eV. HSE06, DD-PBE0 and HISS are single points at those structures, at 510 eV. DD-PBE0 has 1/ε∞ = 0.294 of exact exchange, by the film's calculated ε∞, and HISS is a double range-separated hybrid. An even number of electrons was relaxed without spin, and then tested for a lower magnetic state in r²SCAN, but in the hybrids only at saddles with a narrow gap. \"HSE06, relaxed\" is no single point, but has each structure converged again in HSE06. At each charge DFT relaxed starting structures about the site, and for a full shell that stayed there a learned potential proposed more. The lowest form at the site was taken, which needn't be the lowest in the cell. Where hops were searched, it then settled, step by step, into any lower minimum that it reaches with its electrons kept, either over less than 0.2 eV or, if that minimum is no hop away, by a way no higher than its lowest hop. Values are for the settled form unless they say otherwise. Only forms with the H on metal were searched, and a hydroxyl beside trapped electrons may lie lower. Further electrons count as the defect's if a metal within 4.2 Å of the H has a good share of them, so their trap may be a new bond beside it. Some starts at −1 moved metals or an O by 1 to 3 Å to make room for one, and how fast such a form arises is unknown. The learned potential followed up only the first round of those starts, and only where that gave a new or lower form. A hop moves an O or H by over 1.5 Å to another site, or changes what an H is bonded to. It keeps any trapped electrons at every minimum and saddle on its way, and in r²SCAN has a barrier back of at least 0.15 eV. Its barrier is r²SCAN's highest saddle over the start, with no zero-point energy or correction for images. Where it has several, those within 0.1 eV of that one were tested too, and some lower ones, as where its prefactor is large. Its rate adds the waiting time over any of them that lengthens the wait by a quarter or more in some method. An untested one may still be the slowest. A rate is along that one way, and counts no time in any minimum but the start. A hop's end may fall further. A single hop may be undone, so these aren't the activation energies of diffusion. Climbing-image nudged elastic bands (NEBs) ran towards the likeliest neighbouring minima. A saddle was sought at each hump, and any that converged was relaxed down both sides, until saddles, or NEBs with no hump, joined the two ends, or a few rounds had run. The lowest hops found are given, with each sort of end in turn. Rates are from harmonic transition-state theory with quantum modes and no thermal expansion, times Skodje and Truhlar's tunnelling factor for a parabolic barrier. A prefactor is one saddle's rate divided by exp(−barrier/kT), so it includes the zero-point energy, which the barrier leaves out. Every method's rate has r²SCAN's prefactor, in which any other mode within 15 cm⁻¹ of zero counts as 15. The modes are the whole cell's, at the lower cutoff. Structures and charges are r²SCAN's. In, Ga and Zn count as bonded to O within 2.65, 2.35 and 2.5 Å, and to H within 2.45, 2.2 and 2.25. A bond to O is broken or made if it passes that by 0.15 Å on both sides. Coordinates are in Å from the O, the vacant site, the H or the middle of two H.", "film's_making": "The film is modelled by 8 cubic, periodic and stoichiometric cells of 168 atoms, with no surface and no hydrogen of their own. A learned potential cooled each from a melt, at 10 K/ps from 1,900 to 700 K, at no pressure. r²SCAN relaxed the cells to zero pressure, though a cube keeps a shear stress of about 1 GPa, and aged them: it put a vacancy (neutral, and +2) or a proton at each O, or a hydride beside each metal atom, relaxed, undid that and relaxed again, and kept any form that was over 0.04 eV lower with no O–O or metal–metal bond. A wider search can still find lower ones. A sputtered or ALD film isn't made so, and its structure may differ.", "known_errors": "At 34 sites r²SCAN's search was repeated with twice the effort and another seed. Of their 50 lowest barriers, 37 stayed within 0.05 eV. The rest moved by a median of 24%, and three several-fold, mostly as the defect began in another form. At the full cutoff and with opposite finite differences, 12 hops' r²SCAN prefactors moved by 0.08 of a decade (root mean square; 20%), but the harmonic approximation itself wasn't tested. Converged again in cells eight times as large, in r²SCAN at the lower cutoff, 61 barriers moved by 0.10 eV (root mean square; 12% of their mean), and most where the defect rearranges the film widely. Nine more had saddles whose filled level lay over r²SCAN's conduction edge or within 0.3 eV of it, and at least four of those ionised. Even with their electrons kept at the defect, the nine fell by 25% on average (17% in HSE06 at those structures), and two by over 75%. At the same structures, 31 r²SCAN barriers differed in VASP by 0.05 eV (root mean square; 6%). Against the RPA at the same structures, 36 barriers of defects with H were on average 12% lower in r²SCAN, and 7 to 8% in HSE06 and DD-PBE0, while HISS's scattered by 12%. For 24 of bare vacancies, the root mean square difference was 5% in HSE06 and DD-PBE0, 10% in r²SCAN and 14% in HISS.", "lab_check": "We found no measured barrier or rate that is known to be this defect's, so these values are unchecked. Models of films' anneals and transistors' drift that were built on like calculations have missed their tests against measurements.", "cell": {"atoms": "In12 Ga36 Zn24 O96", "side_Å": 12.89, "film's_density_g/cm³": 5.48}, "site": "cell 5, site 165 (Ga2Zn), an O that was chosen at random, apart from its cell's others", "charges": [{"charge": "+1", "start": {"vacant_O_site_in_the_perfect_film": {"its_metals_(and_how_many_O_each_has)": "Ga at 1.85 Å (4 O), Ga at 1.87 Å (4 O), Zn at 1.93 Å (4 O)", "Bader_charge_e": -1.3, "electron's_potential_energy_over_the_mean_at_O_eV": -0.17}, "hydrogen_is": "H on metal", "hydrogen": [{"nearest_O_Å": 2.844, "its_metals": "Ga at 1.72 Å (3 O), Zn at 1.77 Å (3 O)", "Bader_charge_e": -0.46}]}, "search": "36 relaxations at neighbouring places, 19 NEBs and 22 saddles", "hops": [{"hop": "from H on metal to a hydroxyl", "saddles_on_the_way": 1, "H_moves_Å": [2.81], "film's_change": {"furthest_move": "Ga by 0.95 Å", "move_over_0.5_Å": "1 Ga and 1 O", "bonds_broken": "1 Ga–O"}, "saddle": {"its_unstable_mode_moves_most": "H", "hydrogen": [{"nearest_O_Å": 1.402, "next_O_Å": 2.86, "between_those_O_Å": 3.56, "nearest_O's_metals": "Ga at 1.83 Å (3 O), Ga at 1.93 Å (4 O)", "its_metals": "Zn at 2.04 Å (3 O), Ga at 2.06 Å (3 O), Ga at 2.16 Å (3 O)", "Bader_charge_e": -0.04}], "atoms_within_3.5_Å_of_the_moving_H_xyz": "H 0.00 0.00 0.00; O 0.71 -1.04 -0.61; Zn 0.75 0.89 1.67; Ga 1.03 0.36 -1.75; Ga -1.63 1.42 -0.07; O -2.53 0.24 -1.31; Ga 0.09 -2.68 -1.42; O 2.26 -0.37 2.06; O -0.25 -0.10 3.10; O -0.06 0.44 -3.17; O -2.56 1.55 1.53; O -1.44 -2.06 -2.32; Ga -1.73 -0.37 -2.94", "imaginary_wavenumber_cm⁻¹": 1420}, "end": {"hydrogen_is": "a hydroxyl", "hydrogen": [{"nearest_O_Å": 1.012, "next_O_Å": 1.57, "between_those_O_Å": 2.57, "nearest_O's_metals": "Ga at 1.87 Å (4 O), Ga at 1.97 Å (3 O)", "Bader_charge_e": 0.63}], "trapped_electrons": "weren't traced to particular atoms"}, "end_over_the_start_eV": {"r²SCAN": -0.6, "HSE06": -0.76, "DD-PBE0": -0.75, "HISS": -0.71, "HSE06, relaxed": -0.76}, "barrier_eV": {"r²SCAN": 1.53, "HSE06": 1.55, "DD-PBE0": 1.62, "HISS": 1.81, "HSE06, relaxed": 1.55}, "barrier's_range_across_methods": {"eV": 0.28, "percent_of_their_mean": 18}, "zero-point_change_eV": -0.1, "rates": {"100 °C": {"prefactor_THz": 2700.0, "log10_of_the_rate_per_second": {"r²SCAN": -5.2, "HSE06": -5.5, "DD-PBE0": -6.4, "HISS": -9.1, "HSE06, relaxed": -5.5}, "range_in_decades": 3.8, "H's_rate_over_D's": 6.1}, "250 °C": {"prefactor_THz": 530.0, "log10_of_the_rate_per_second": {"r²SCAN": 0.0, "HSE06": -0.2, "DD-PBE0": -0.9, "HISS": -2.8, "HSE06, relaxed": -0.2}, "range_in_decades": 2.7, "H's_rate_over_D's": 2.4}, "400 °C": {"prefactor_THz": 310.0, "log10_of_the_rate_per_second": {"r²SCAN": 3.0, "HSE06": 2.9, "DD-PBE0": 2.4, "HISS": 0.9, "HSE06, relaxed": 2.9}, "range_in_decades": 2.1, "H's_rate_over_D's": 1.9}}}, {"hop": "from H on metal to a hydroxyl", "saddles_on_the_way": 1, "H_moves_Å": [3.1], "film's_change": {"furthest_move": "Ga by 0.69 Å", "move_over_0.5_Å": "1 Ga and 1 O", "bonds_broken": "1 In–O"}, "saddle": {"its_unstable_mode_moves_most": "H", "hydrogen": [{"nearest_O_Å": 1.576, "its_metals": "Ga at 1.84 Å (3 O), Ga at 2.17 Å (3 O)", "Bader_charge_e": -0.1}], "atoms_within_3.5_Å_of_the_moving_H_xyz": "H 0.00 0.00 0.00; O 0.55 1.05 -1.04; Ga 0.62 -1.71 -0.25; Ga -1.87 -0.56 0.95; O -2.44 0.96 0.18; O -0.32 -1.88 -1.84; O 2.24 -1.34 -1.07; Ga 1.46 2.54 -0.31; In -0.17 1.31 -3.00; O -2.77 -1.89 -0.07; Zn -1.87 2.62 0.98; O 0.66 -3.29 0.68", "imaginary_wavenumber_cm⁻¹": 1256}, "end": {"hydrogen_is": "a hydroxyl", "hydrogen": [{"nearest_O_Å": 0.985, "next_O_Å": 1.91, "between_those_O_Å": 2.9, "nearest_O's_metals": "Ga at 1.93 Å (5 O), In at 2.18 Å (5 O)", "Bader_charge_e": 0.61}], "trapped_electrons": {"of_the_highest_filled_level": "Ga with 3 O has 13% (and gains 0.59 e), Zn with 3 O has 12% (and gains 0.31 e), Ga with 3 O has 11% (and gains 0.44 e)", "closest_of_those_metals": "Ga–Zn at 2.90 Å, against 3.24 in the perfect film"}}, "end_over_the_start_eV": {"r²SCAN": -0.55, "HSE06": -0.6, "DD-PBE0": -0.52, "HISS": -0.33, "HSE06, relaxed": -0.6}, "barrier_eV": {"r²SCAN": 1.54, "HSE06": 1.63, "DD-PBE0": 1.71, "HISS": 1.86, "HSE06, relaxed": 1.63}, "barrier's_range_across_methods": {"eV": 0.32, "percent_of_their_mean": 19}, "zero-point_change_eV": -0.09, "rates": {"100 °C": {"prefactor_THz": 2200.0, "log10_of_the_rate_per_second": {"r²SCAN": -5.5, "HSE06": -6.6, "DD-PBE0": -7.7, "HISS": -9.8, "HSE06, relaxed": -6.7}, "range_in_decades": 4.3, "H's_rate_over_D's": 3.6}, "250 °C": {"prefactor_THz": 710.0, "log10_of_the_rate_per_second": {"r²SCAN": 0.0, "HSE06": -0.8, "DD-PBE0": -1.6, "HISS": -3.1, "HSE06, relaxed": -0.8}, "range_in_decades": 3.1, "H's_rate_over_D's": 2.1}, "400 °C": {"prefactor_THz": 460.0, "log10_of_the_rate_per_second": {"r²SCAN": 3.1, "HSE06": 2.5, "DD-PBE0": 1.9, "HISS": 0.7, "HSE06, relaxed": 2.5}, "range_in_decades": 2.4, "H's_rate_over_D's": 1.8}}}, {"hop": "from H on metal to a hydroxyl", "saddles_on_the_way": 1, "H_moves_Å": [2.94], "film's_change": {"furthest_move": "Ga by 0.71 Å", "move_over_0.5_Å": "1 Ga"}, "saddle": {"its_unstable_mode_moves_most": "H", "hydrogen": [{"nearest_O_Å": 1.586, "its_metals": "Ga at 1.91 Å (3 O), Zn at 2.04 Å (3 O)", "Bader_charge_e": -0.03}], "atoms_within_3.5_Å_of_the_moving_H_xyz": "H 0.00 0.00 0.00; O -0.77 1.35 0.33; Ga -1.10 -1.11 -1.10; Zn 1.23 -1.53 0.57; O -2.21 -1.21 0.41; Zn -0.88 2.00 -1.50; O -1.56 0.33 -2.13; O 2.56 -0.33 1.37; In -2.91 0.74 0.76; Zn -0.29 2.81 1.54; Zn -1.54 -1.93 2.10; O 0.30 -2.69 1.96; O 0.80 1.80 2.86", "imaginary_wavenumber_cm⁻¹": 1297}, "end": {"hydrogen_is": "a hydroxyl", "hydrogen": [{"nearest_O_Å": 0.969, "next_O_Å": 2.34, "between_those_O_Å": 2.88, "nearest_O's_metals": "Zn at 1.99 Å (4 O), Zn at 1.99 Å (4 O), In at 2.35 Å (5 O)", "Bader_charge_e": 0.58}], "trapped_electrons": {"of_the_highest_filled_level": "Ga with 3 O has 14% (and gains 0.64 e), Ga with 3 O has 10% (and gains 0.42 e), Zn with 3 O has 10% (and gains 0.26 e)", "closest_of_those_metals": "Ga–Ga at 2.88 Å, against 3.24 in the perfect film"}}, "end_over_the_start_eV": {"r²SCAN": -0.45, "HSE06": -0.54, "DD-PBE0": -0.5, "HISS": -0.39, "HSE06, relaxed": -0.55}, "barrier_eV": {"r²SCAN": 1.75, "HSE06": 1.86, "DD-PBE0": 1.95, "HISS": 2.2, "HSE06, relaxed": 1.86}, "barrier's_range_across_methods": {"eV": 0.45, "percent_of_their_mean": 23}, "zero-point_change_eV": -0.09, "rates": {"100 °C": {"prefactor_THz": 640.0, "log10_of_the_rate_per_second": {"r²SCAN": -8.9, "HSE06": -10.3, "DD-PBE0": -11.5, "HISS": -14.9, "HSE06, relaxed": -10.3}, "range_in_decades": 6.1, "H's_rate_over_D's": 4.0}, "250 °C": {"prefactor_THz": 180.0, "log10_of_the_rate_per_second": {"r²SCAN": -2.6, "HSE06": -3.6, "DD-PBE0": -4.5, "HISS": -6.9, "HSE06, relaxed": -3.6}, "range_in_decades": 4.3, "H's_rate_over_D's": 2.2}, "400 °C": {"prefactor_THz": 120.0, "log10_of_the_rate_per_second": {"r²SCAN": 1.0, "HSE06": 0.2, "DD-PBE0": -0.5, "HISS": -2.4, "HSE06, relaxed": 0.2}, "range_in_decades": 3.4, "H's_rate_over_D's": 1.8}}}]}], "note_on_the_runs": "A run of rough relaxations has up to four, with the time of all and the steps of the longest.", "run_times": ["rough r²SCAN relaxations of a search, in our DFT code, 9 runs (168 atoms): 253 to 588 s each on 8 vCPUs (AMD EPYC).", "rough r²SCAN bands, with their saddles and descents, in our DFT code, 19 runs (168 atoms): 567 to 1,699 s each on 8 vCPUs (AMD EPYC).", "r²SCAN saddle search and single point, in our DFT code, 3 runs (168 atoms): 219 to 340 s each on 8 vCPUs (AMD EPYC).", "single points in HSE06, DD-PBE0, HISS, with the search for lower states, in our DFT code, 6 runs (168 atoms): 36 to 45 s each on one H200.", "HSE06 saddle search and single point, in our DFT code, 3 runs (168 atoms): 25 to 31 s each on one H200.", "r²SCAN relaxation and single point, in our DFT code, 3 runs (168 atoms): 175 to 228 s each on 8 vCPUs (AMD EPYC).", "HSE06 relaxation and single point, in our DFT code, 3 runs (168 atoms): 22 to 31 s each on one H200.", "the whole cell's rough r²SCAN force constants, by finite differences, in our DFT code, 4 runs (168 atoms): 166 to 176 s each on one H200."]}